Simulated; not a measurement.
{"material": "P2₁2₁2₁ Rb₂Se₅(001) on C2/c Nb₂O₅(111)", "family": "junctions of semiconductors and insulators", "design": {"substrate": "Nb2O5", "film": "Rb2Se5", "fit": 1}, "method": "Our DFT code. r²SCAN+rVV10 with PAW at 480 eV and a dipole correction, on two stoichiometric slabs that meet at one interface, in vacuum. A metal's slab is about 12 Å thick, and another's about 18 to 22 Å, or less in the densest crystals. The learned potential PET-MAD, with D3, thins the strained film, relaxes each slab's far face, and searches the placings of a few stored endings. It moves a magnetic metal, and some other magnets, only as a whole, and those thin as a usual metal does. For up to three pairs of endings, DFT then relaxes up to 6 Å on each side of the interface, with the rest of the film rigid, and the same atoms of each slab alone. The values are those of the pair with the highest work of separation less the cost of its two cuts, which is the potential's less what the bare slabs gain in DFT. Band edges are the unstrained bulk crystals' in HSE06, plus spin–orbit shifts from r²SCAN in VASP where an element is as heavy as Cu (in a magnet, only with Se, Br, Te or I). They are lined up by the atoms' potentials in each slab's middle, and followed to the interface along any field there. Where a metal's carriers enter r²SCAN's own bands, they are read just behind the relaxed atoms. The crystals were relaxed once beforehand in VASP's r²SCAN+rVV10, and PET-MAD ranked their faces.", "check_against_measurements": {"summary": "The valence offsets were compared with published measurements on 103 pairs, whatever face was measured, and the conduction offsets on 40, many of them derived from measured gaps. They were 0.91 and 0.93 eV off (root mean square). Half of the valence offsets were within 0.38 eV, but 19 missed by over 1 eV, and the worst by 3.9 eV. Sorted afterwards, those with a face that is said to be made neutral by a partly filled plane, or with a warning of a field, did no better than predicting no change, and those with a gap of over 6 eV were about 1.2 eV off. The work and the dipole are unchecked. About a fifth of the library was added after this comparison: most of its magnets, ordered alloys and semimetals, every crystal of over 24 atoms, and those with Pr, Nd or a noble gas.", "properties": {"valence offset": {"bar": "missed, with a mean error in a change of 0.92 eV, against a bar of 0.35 and 1.76 for predicting no change", "least_change_taken_as_resolved": "0.95 eV"}, "conduction offset": {"bar": "missed, with a mean error in a change of 0.70 eV, against a bar of 0.35 and 1.42 for predicting no change", "least_change_taken_as_resolved": "0.95 eV"}}}, "known_limit": "Our DFT code often warns that a k-mesh, which is shifted off Γ, lacks the crystal's symmetry. For 107 bulk crystals with that warning, the HSE06 gaps were within 0.1 eV of VASP's. Its effect on the slabs is untested.", "no_result": "The band edges of bulk Rb₂Se₅ couldn't be calculated, so no DFT was run on the interface. The electrons did not reach self-consistency.", "run_times": ["r²SCAN+rVV10 potentials and edges of a bulk crystal in our DFT code, 2 runs (14 to 28 atoms): 8 to 22 s each on 16 vCPUs (AMD EPYC, Intel Xeon).", "HSE06 band edges of a bulk crystal in our DFT code (14 atoms): 19 s on 16 vCPUs (Intel Xeon).", "HSE06 band edges of a bulk crystal in our DFT code (28 atoms): 33 s on 60 vCPUs (AMD EPYC).", "structure search with the learned potential PET-MAD and D3 (126 atoms): 441 s on 16 vCPUs (AMD EPYC)."]}